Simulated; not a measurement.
{"material": "I4₁md NbP(001) on Fd-3m Si(111)", "family": "metals on semiconductors and insulators", "design": {"substrate": "Si", "film": "NbP", "fit": 1}, "method": "One abrupt interface between two stoichiometric slabs in vacuum, at 0 K, with the film strained to the substrate. The bulk runs that line the slabs up are on that build too, but HSE06's edges are from an earlier one, and keep the places that they have there against the middle of r²SCAN+rVV10's gap. Indices are on the axes of each space group's standard setting. Each crystal was relaxed beforehand in r²SCAN+rVV10 in VASP. The learned potential PET-MAD ranked its faces and endings, and with D3 chose the arrangement, and but for magnetic metals and some other magnets set the film's thinning and inner displacements and each slab's far face, which DFT holds as they are. On earlier builds of our DFT code (PAW, 480 eV, dipole correction), r²SCAN+rVV10 first relaxed up to 6 Å on each side of the interface, and the same atoms of each slab alone, for up to three pairs of endings. The reported pair is the one that then had the highest work of separation less the cost of its two cuts, which is the potential's less what the bare slabs gain in DFT. The (001) of NbP is cut with its metal outermost. Wherever its bare slab's outer plane isn't yet wholly of P, the method starts that slab again with its outer bilayer slid and turned over, so that each Nb lies over an atom of P in the next bilayer, and each P over one of Nb. The film is then joined to the substrate again. PET-MAD, with D3, tries 48 placings of the two relaxed slabs as rigid bodies, and r²SCAN+rVV10 relaxes the best. That cell ends 0.24 J/m² above the first, so the first is reported. In the reported joined cell, NbP's outer plane is still wholly of Nb. The other bare slab is the search's own, and may not be its lowest. Band edges are those of the unstrained bulk crystals in HSE06, plus any spin–orbit shift, lined up by the atoms' potentials in each slab's middle, and followed to the interface along any field there.", "check_against_measurements": {"summary": "The barriers were compared with published measurements on 249 pairs, whatever face was measured and with a pair's two barriers related by its measured gap, and were 0.45 eV off for electrons and 0.53 for holes (root mean square), with the largest misses on wide gaps. Their differences between two substrates under one metal beat predicting none, though for electrons only narrowly without the gaps of over 5 eV, but those between two metals on one substrate didn't: they were 0.44 eV off against 0.38, though 70% of those measured at 0.2 eV or more had the right sign. The works were compared with those of 62 pairs, mostly from liquid drops on ceramics or glass and then raised by 28% (the median by which the solid metals' calculated surface energies exceed their liquids' measured surface tensions), and were 0.76 J/m² too high on average, most of all on nitrides, SiC and diamond, and their differences were worse than predicting none (1.04 against 0.54 J/m²). The dipole is unchecked. Where two metals' barriers were calculated to differ by 0.65 eV or more, the measured difference was typically a third of that, so a ranking of metals is the calculation's, and may not hold in real contacts. The 25 electron barriers that were calculated at 0.6 eV or less, with 1.5 eV or more for holes, were 0.5 eV too low on average. About a fifth of the library was added after this comparison: most of its magnets, ordered alloys and semimetals, every crystal of over 24 atoms, and those with Pr, Nd or a noble gas. Eleven electron barriers with those metals, seven of them Cr's, were then 0.77 eV off, or 0.43 without Cr on BN, which was 2.2 eV too low. Three more were stopped unfinished.", "properties": {"electron barrier": {"bar": "missed, with an error in a change of substrate of 0.63 eV, against a bar of 0.40 and 1.31 for predicting no change", "least_change_taken_as_resolved": "0.65 eV"}, "hole barrier": {"bar": "missed, with an error in a change of substrate of 0.80 eV, against a bar of 0.40 and 1.71 for predicting no change", "least_change_taken_as_resolved": "0.8 eV"}}, "failed": {"a barrier's change between two metals on one substrate": "an error of 0.44 eV, against a bar of 0.40 and 0.38 for predicting no change", "work of separation": "an error in a change of 1.04 J/m², against a bar of 0.45 and 0.54 for predicting no change"}}, "known_limit": "Against measurements of liquid metals on crystals with a gap, this method's works of separation did worse than predicting no change. They are those of ideal, clean faces, and can be many times the measured ones, above all on diamond, SiC and nitrides. Our DFT code often warns that a k-mesh, which is shifted off Γ, lacks the crystal's symmetry. For 107 bulk crystals with that warning, the HSE06 gaps were within 0.1 eV of VASP's. Its effect on the slabs is untested.", "warnings": ["Nothing tests how far the two crystals would react in time, or whether this interface could be grown. Other faces, endings or oxygen contents can give very different values."], "caution": "Some of these results are doubtful; see the notes after them.", "substrate": {"formula": "Si", "space_group": "Fd-3m", "lattice_lengths_A": [5.431, 5.431, 5.431], "face": "(111)", "cells_in_the_ending": 1, "outer_planes_before_relaxing": "Si, Si at 0.8 Å", "hse06_gap_eV": 1.12, "r2scan_rvv10_gap_without_spin_orbit_coupling_eV": 0.73, "spin_orbit_coupling_included": false, "bare_ionisation_energy_eV": null, "bare_electron_affinity_eV": null}, "film": {"formula": "NbP", "space_group": "I4_1md", "lattice_lengths_A": [3.334, 3.334, 11.399], "face": "(001)", "cells_in_the_ending": 1, "outer_planes_before_relaxing": "Nb, P at 0.9 Å, Nb at 2.8 Å", "on_the_relaxed_bare_face": "each element's outermost atom lies at a depth of 0.0 Å for P and 0.9 Å for Nb", "note": "The lattice lengths are the unstrained crystal's, and the bare levels the strained film's.", "bare_work_function_eV": 4.59}, "fit": "8 cells of NbP(001) on 7 of Si(111), with [100] along [1-21], in 89.4 Å² and 199 atoms; the film is strained by +0.8% and −0.3% in the plane and −0.2% along its normal", "values": {"electron_barrier_eV": 0.23, "hole_barrier_eV": 0.88, "work_of_separation_J_per_m2": null, "shortest_distance_across_A": 2.54, "interface_dipole_eV": null}, "standard_errors": {}, "definitions": {"electron_barrier_eV": "The substrate's conduction edge less the Fermi level.", "hole_barrier_eV": "The Fermi level less the substrate's valence edge.", "work_of_separation_J_per_m2": "The energy to part the interface into two relaxed slabs, with the film still strained.", "shortest_distance_across_A": "The shortest distance between an atom of the substrate and one of the film.", "interface_dipole_eV": "How far joining raises the film's levels against the substrate's, from where a common vacuum level puts them."}, "search": ["Si ends, before relaxing and in one cell of its face, in Si, Si at 0.8 Å", "NbP ends, before relaxing and in one cell of its face, in Nb, P at 0.9 Å, Nb at 2.8 Å", "the far face of Si, away from the interface, is capped with hydrogen, which the count of atoms includes"], "other_endings": [], "bonding": "shortest distance across 2.54 Å (Nb–Si, the film's atom first); contacts within 1.17 times their covalent radii and 0.7 Å of both atoms' shortest: Nb–Si 32.4 per nm² at 2.54–3.21 Å", "structure": {"cell_A": [[0.0, 6.652, 0.0], [-13.441, -3.326, 0.0], [0.0, 0.0, 51.84]], "symbols": "Si Si Si Si Si Si Si Si Si Si Si Si Si Si Si Si H Si Si Si Si Si Si Si Si Si Si Si Si Si Si Si Si H Si Si Si Si Si Si Si Si Si Si Si Si Si Si Si Si H Si Si Si Si Si Si Si Si Si Si Si Si Si Si Si Si H Si Si Si Si Si Si Si Si Si Si Si Si Si Si Si Si H Si Si Si Si Si Si Si Si Si Si Si Si Si Si Si Si H Si Si Si Si Si Si Si Si Si Si Si Si Si Si Si Si H P Nb P Nb P Nb P Nb P Nb P Nb P Nb P Nb P Nb P Nb P Nb P Nb P Nb P Nb P Nb P Nb P Nb P Nb P Nb P Nb P Nb P Nb P Nb P Nb P Nb P Nb P Nb P Nb P Nb P Nb P Nb P Nb P Nb P Nb P Nb P Nb P Nb P Nb P Nb P Nb", "substrate_atoms": 119, "positions_from_the_learned_potential_A": [[-11.51, 0.0, 8.26], [-9.59, 1.11, 9.02], [-9.59, 1.11, 11.36], [-11.51, 2.22, 12.14], [-11.52, 2.22, 14.49], [-11.52, -0.0, 15.27], [-11.52, -0.0, 17.63], [-9.6, 1.11, 18.41], [-9.6, 1.11, 20.76], [-11.52, 2.22, 21.55], [-11.52, 2.22, 23.9], [-11.52, -0.0, 24.68], [-11.52, -0.03, 27.04], [-9.59, 1.11, 27.75], [-9.52, 1.25, 30.06], [-11.45, 2.29, 30.97], [-11.51, 0.01, 6.77], [-7.67, 0.0, 8.26], [-5.75, 1.11, 9.02], [-5.75, 1.11, 11.36], [-7.67, 2.22, 12.14], [-7.68, 2.22, 14.49], [-7.68, -0.0, 15.27], [-7.68, -0.0, 17.63], [-5.76, 1.11, 18.41], [-5.76, 1.11, 20.76], [-7.68, 2.22, 21.55], [-7.68, 2.22, 23.9], [-7.68, 0.0, 24.68], [-7.69, -0.05, 27.03], [-5.77, 1.11, 27.69], [-5.78, 1.25, 29.98], [-7.62, 2.26, 31.05], [-7.67, 0.01, 6.77], [-9.59, 3.33, 8.26], [-7.67, 4.44, 9.02], [-7.67, 4.44, 11.36], [-9.59, -1.11, 12.14], [-9.6, -1.11, 14.49], [-9.6, 3.33, 15.27], [-9.6, 3.33, 17.63], [-7.68, 4.43, 18.41], [-7.68, 4.43, 20.76], [-9.6, -1.11, 21.55], [-9.6, -1.11, 23.9], [-9.6, 3.33, 24.68], [-9.62, 3.33, 27.03], [-7.69, 4.39, 27.86], [-7.67, 4.49, 30.24], [-9.6, -0.96, 30.79], [-9.59, 3.33, 6.77], [-3.83, 0.0, 8.26], [-1.91, 1.11, 9.02], [-1.91, 1.11, 11.36], [-3.83, 2.22, 12.14], [-3.84, 2.22, 14.49], [-3.84, -0.0, 15.27], [-3.84, -0.0, 17.63], [-1.92, 1.11, 18.41], [-1.92, 1.11, 20.76], [-3.84, 2.22, 21.55], [-3.84, 2.22, 23.9], [-3.84, -0.0, 24.68], [-3.85, -0.05, 27.03], [-1.95, 1.11, 27.75], [-2.03, 1.25, 30.06], [-3.94, 2.26, 31.05], [-3.83, 0.01, 6.77], [-5.75, 3.33, 8.26], [-3.83, 4.44, 9.02], [-3.83, 4.44, 11.36], [-5.75, -1.11, 12.14], [-5.76, -1.11, 14.49], [-5.76, 3.33, 15.27], [-5.76, 3.33, 17.63], [-3.84, 4.43, 18.41], [-3.84, 4.43, 20.76], [-5.76, -1.11, 21.55], [-5.76, -1.11, 23.9], [-5.76, 3.33, 24.68], [-5.77, 3.34, 27.02], [-3.84, 4.39, 27.86], [-3.88, 4.49, 30.24], [-5.77, -0.91, 30.74], [-5.75, 3.33, 6.77], [-13.43, -3.32, 8.26], [-11.51, -2.21, 9.02], [-11.51, -2.21, 11.36], [-13.43, -1.11, 12.14], [-0.0, 2.22, 14.49], [-13.44, -3.33, 15.27], [-13.44, -3.33, 17.63], [-11.52, -2.22, 18.41], [-11.52, -2.22, 20.76], [0.0, 2.22, 21.55], [0.0, 2.22, 23.9], [-13.44, -3.33, 24.68], [-0.01, 6.62, 27.04], [-11.55, -2.24, 27.85], [-11.55, -2.11, 30.2], [-0.11, 2.28, 30.98], [-13.43, -3.32, 6.77], [-1.91, 3.33, 8.26], [-13.43, 1.11, 9.02], [-13.43, 1.11, 11.36], [-1.91, 5.55, 12.14], [-1.92, 5.54, 14.49], [-1.92, 3.33, 15.27], [-1.92, 3.33, 17.63], [-0.0, 4.43, 18.41], [-0.0, 4.43, 20.76], [-1.92, 5.54, 21.55], [-1.92, 5.54, 23.9], [-1.92, 3.33, 24.68], [-1.91, 3.33, 27.03], [-13.42, 1.08, 27.85], [-0.0, 4.54, 30.2], [-1.95, 5.69, 30.79], [-1.91, 3.33, 6.77], [-4.08, -0.75, 45.07], [-5.76, 0.91, 44.2], [-2.4, 5.9, 42.26], [-4.08, 0.91, 41.3], [-2.4, 4.24, 39.41], [-4.08, -0.75, 38.47], [-4.09, 4.26, 36.57], [-5.77, -0.74, 35.59], [-4.08, -0.69, 33.69], [-5.77, 1.02, 32.71], [-4.08, 2.57, 45.07], [-5.76, 4.23, 44.2], [-2.4, 2.57, 42.26], [-4.08, 4.24, 41.3], [-2.4, 0.92, 39.41], [-4.08, 2.58, 38.47], [-4.09, 0.91, 36.58], [-5.77, 2.58, 35.67], [-4.1, 2.59, 33.8], [-5.77, 4.27, 32.85], [-7.44, -0.75, 45.07], [-9.12, 0.91, 44.2], [-5.76, -0.75, 42.26], [-7.44, 0.91, 41.3], [-5.76, 4.24, 39.41], [-7.44, -0.75, 38.47], [-7.45, 4.26, 36.57], [-9.13, -0.74, 35.61], [-7.46, -0.7, 33.69], [-9.17, 0.96, 32.76], [-7.44, 2.57, 45.07], [-9.12, 4.23, 44.2], [-5.76, 2.57, 42.26], [-7.44, 4.24, 41.3], [-5.76, 0.92, 39.41], [-7.44, 2.58, 38.47], [-7.45, 0.91, 36.58], [-9.13, 2.58, 35.67], [-7.44, 2.59, 33.8], [-9.11, 4.25, 32.87], [-10.8, -0.75, 45.07], [-12.48, 0.91, 44.2], [-9.12, -0.75, 42.26], [-10.8, 0.91, 41.3], [-9.12, 4.24, 39.41], [-10.8, -0.75, 38.47], [-10.81, -2.41, 36.58], [-12.49, -0.75, 35.64], [-10.83, -0.74, 33.73], [-12.53, 0.91, 32.85], [-10.8, 2.57, 45.07], [-12.48, -2.42, 44.2], [-9.12, 2.57, 42.26], [-10.8, -2.41, 41.3], [-9.12, 0.92, 39.41], [-10.8, 2.58, 38.47], [-10.81, 0.91, 36.58], [-12.49, 2.57, 35.64], [-10.78, 2.57, 33.79], [-12.45, -2.42, 32.85], [-0.72, 2.57, 45.07], [-2.4, 4.23, 44.2], [-12.48, -0.75, 42.26], [-0.72, 4.24, 41.3], [-12.48, -2.41, 39.41], [-0.72, 2.58, 38.47], [-0.73, 0.91, 36.58], [-2.41, 2.58, 35.67], [-0.76, 2.57, 33.78], [-2.43, 4.26, 32.88], [-0.72, 5.9, 45.07], [-2.4, 0.91, 44.2], [-12.48, 2.57, 42.26], [-0.72, 0.91, 41.3], [-12.48, 0.92, 39.41], [-0.72, 5.91, 38.47], [-0.73, 4.24, 36.58], [-2.41, 5.91, 35.61], [-0.71, 5.91, 33.73], [-2.37, 0.96, 32.75]], "relaxed_positions_A": [[-11.51, 0.0, 8.26], [-9.59, 1.11, 9.02], [-9.59, 1.11, 11.36], [-11.51, 2.22, 12.14], [-11.52, 2.22, 14.49], [-11.52, 0.0, 15.27], [-11.52, 0.0, 17.63], [-9.6, 1.11, 18.41], [-9.6, 1.11, 20.76], [-11.52, 2.22, 21.55], [-11.52, 2.22, 23.9], [-11.52, 0.0, 24.68], [-11.54, -0.04, 27.06], [-9.6, 1.1, 27.73], [-9.52, 1.3, 30.04], [-11.45, 2.23, 31.03], [-11.51, 0.01, 6.77], [-7.67, 0.0, 8.26], [-5.75, 1.11, 9.02], [-5.75, 1.11, 11.36], [-7.67, 2.22, 12.14], [-7.68, 2.22, 14.49], [-7.68, 0.0, 15.27], [-7.68, 0.0, 17.63], [-5.76, 1.11, 18.41], [-5.76, 1.11, 20.76], [-7.68, 2.22, 21.55], [-7.68, 2.22, 23.9], [-7.68, 0.0, 24.68], [-7.68, -0.05, 27.03], [-5.76, 1.11, 27.7], [-5.77, 1.34, 30.0], [-7.63, 2.3, 31.1], [-7.67, 0.01, 6.77], [-9.59, 3.33, 8.26], [-7.67, 4.44, 9.02], [-7.67, 4.44, 11.36], [-9.59, -1.11, 12.14], [-9.6, -1.11, 14.49], [-9.6, 3.33, 15.27], [-9.6, 3.33, 17.63], [-7.68, 4.43, 18.41], [-7.68, 4.43, 20.76], [-9.6, -1.11, 21.55], [-9.6, -1.11, 23.9], [-9.6, 3.33, 24.68], [-9.61, 3.33, 27.03], [-7.68, 4.39, 27.85], [-7.65, 4.54, 30.22], [-9.55, -0.89, 30.78], [-9.59, 3.33, 6.77], [-3.83, 0.0, 8.26], [-1.91, 1.11, 9.02], [-1.91, 1.11, 11.36], [-3.83, 2.22, 12.14], [-3.84, 2.22, 14.49], [-3.84, 0.0, 15.27], [-3.84, 0.0, 17.63], [-1.92, 1.11, 18.41], [-1.92, 1.11, 20.76], [-3.84, 2.22, 21.55], [-3.84, 2.22, 23.9], [-3.84, 0.0, 24.68], [-3.84, -0.05, 27.03], [-1.93, 1.11, 27.73], [-2.02, 1.3, 30.04], [-3.91, 2.3, 31.1], [-3.83, 0.01, 6.77], [-5.75, 3.33, 8.26], [-3.83, 4.44, 9.02], [-3.83, 4.44, 11.36], [-5.75, -1.11, 12.14], [-5.76, -1.11, 14.49], [-5.76, 3.33, 15.27], [-5.76, 3.33, 17.63], [-3.84, 4.43, 18.41], [-3.84, 4.43, 20.76], [-5.76, -1.11, 21.55], [-5.76, -1.11, 23.9], [-5.76, 3.33, 24.68], [-5.76, 3.33, 27.01], [-3.85, 4.39, 27.85], [-3.89, 4.54, 30.22], [-5.77, -0.85, 30.74], [-5.75, 3.33, 6.77], [-13.43, -3.32, 8.26], [-11.51, -2.21, 9.02], [-11.51, -2.21, 11.36], [-13.43, -1.11, 12.14], [0.0, 2.22, 14.49], [-13.44, -3.33, 15.27], [-13.44, -3.33, 17.63], [-11.52, -2.22, 18.41], [-11.52, -2.22, 20.76], [0.0, 2.22, 21.55], [0.0, 2.22, 23.9], [-13.44, -3.33, 24.68], [0.01, 6.61, 27.07], [-11.52, -2.26, 27.89], [-11.48, -2.14, 30.27], [-0.08, 2.23, 31.03], [-13.43, -3.32, 6.77], [-1.91, 3.33, 8.26], [-13.43, 1.11, 9.02], [-13.43, 1.11, 11.36], [-1.91, 5.55, 12.14], [-1.92, 5.54, 14.49], [-1.92, 3.33, 15.27], [-1.92, 3.33, 17.63], [0.0, 4.43, 18.41], [0.0, 4.43, 20.76], [-1.92, 5.54, 21.55], [-1.92, 5.54, 23.9], [-1.92, 3.33, 24.68], [-1.92, 3.33, 27.03], [-13.44, 1.07, 27.89], [-0.06, 4.51, 30.27], [-1.98, 5.76, 30.78], [-1.91, 3.33, 6.77], [-4.09, -0.73, 45.1], [-5.76, 0.93, 44.22], [-2.41, 5.92, 42.28], [-4.09, 0.93, 41.32], [-2.41, 4.26, 39.44], [-4.09, -0.73, 38.5], [-4.1, 4.28, 36.59], [-5.77, -0.72, 35.56], [-4.07, -0.71, 33.67], [-5.77, 1.04, 32.74], [-4.09, 2.59, 45.1], [-5.76, 4.25, 44.22], [-2.41, 2.59, 42.28], [-4.09, 4.26, 41.32], [-2.41, 0.94, 39.44], [-4.09, 2.6, 38.5], [-4.09, 0.92, 36.59], [-5.77, 2.6, 35.66], [-4.09, 2.6, 33.8], [-5.77, 4.25, 32.81], [-7.45, -0.73, 45.1], [-9.12, 0.93, 44.22], [-5.77, -0.73, 42.28], [-7.45, 0.93, 41.32], [-5.77, 4.26, 39.44], [-7.45, -0.73, 38.5], [-7.44, 4.28, 36.59], [-9.13, -0.73, 35.6], [-7.47, -0.71, 33.68], [-9.17, 0.99, 32.79], [-7.45, 2.59, 45.1], [-9.12, 4.25, 44.22], [-5.77, 2.59, 42.28], [-7.45, 4.26, 41.32], [-5.77, 0.94, 39.44], [-7.45, 2.6, 38.5], [-7.44, 0.92, 36.59], [-9.12, 2.6, 35.68], [-7.44, 2.6, 33.8], [-9.13, 4.21, 32.84], [-10.81, -0.73, 45.1], [-12.48, 0.93, 44.22], [-9.13, -0.73, 42.28], [-10.81, 0.93, 41.32], [-9.13, 4.26, 39.44], [-10.81, -0.73, 38.5], [-10.8, -2.39, 36.6], [-12.49, -0.74, 35.66], [-10.83, -0.75, 33.76], [-12.52, 0.89, 32.91], [-10.81, 2.59, 45.1], [-12.48, -2.4, 44.22], [-9.13, 2.59, 42.28], [-10.81, -2.4, 41.32], [-9.13, 0.94, 39.44], [-10.81, 2.6, 38.5], [-10.8, 0.93, 36.6], [-12.49, 2.59, 35.66], [-10.78, 2.56, 33.81], [-12.46, -2.43, 32.91], [-0.73, 2.59, 45.1], [-2.4, 4.25, 44.22], [-12.49, -0.73, 42.28], [-0.73, 4.26, 41.32], [-12.49, -2.39, 39.44], [-0.73, 2.6, 38.5], [-0.73, 0.93, 36.6], [-2.41, 2.6, 35.68], [-0.76, 2.56, 33.81], [-2.4, 4.21, 32.84], [-0.73, 5.92, 45.1], [-2.4, 0.93, 44.22], [-12.49, 2.59, 42.28], [-0.73, 0.93, 41.32], [-12.49, 0.94, 39.44], [-0.73, 5.92, 38.5], [-0.73, 4.26, 36.6], [-2.41, 5.93, 35.6], [-0.7, 5.9, 33.75], [-2.36, 0.99, 32.78]], "largest_force_eV_per_A": 0.032}, "notes_on_the_results": {"warnings": ["Alone, the slab of Si has states deep in its gap, as a face that isn't fully reconstructed does. Its bare levels, the dipole and the work may therefore be far from a real surface's, and so may the line-up where the crystals hardly bond.", "Alone, the slab of NbP has rearranged, moving an atom of Nb by 2.0 Å. Its bare levels are that slab's, and the work is measured against it.", "The new slab is one more start, and not a search of the face's reconstructions, and the second joined cell is one more placing. A lower joined cell would have a higher work, and could have another line-up and dipole. The comparison with measurements had each search's own bare slabs and joined cell, so it doesn't test a work that is found this way."], "why_null": "Values of bare_ionisation_energy_eV, bare_electron_affinity_eV, work_of_separation_J_per_m2 and interface_dipole_eV that aren't known to be sound are left out."}, "run_times": ["structure search with the learned potential PET-MAD and D3 (199 atoms): 456 s on 16 vCPUs (AMD EPYC).", "r²SCAN+rVV10 potentials and edges of a bulk crystal in our DFT code (2 atoms): 5 s on 16 vCPUs (Intel Xeon).", "HSE06 band edges of a bulk crystal in our DFT code (2 atoms): 6 s on 16 vCPUs (Intel Xeon).", "r²SCAN+rVV10 relaxation of a slab in our DFT code, 3 runs (80 to 199 atoms): 116 to 453 s each on 16 vCPUs (AMD EPYC).", "r²SCAN+rVV10 single point of a slab in our DFT code (199 atoms): 267 s on 60 vCPUs (Intel Xeon).", "r²SCAN+rVV10 single point of a slab in our DFT code, 2 runs (80 to 119 atoms): 116 to 248 s each on 16 vCPUs (AMD EPYC).", "r²SCAN+rVV10 single point of a slab in our DFT code, 2 runs (199 atoms): 169 to 182 s each on 32 vCPUs (AMD EPYC).", "r²SCAN+rVV10 single point of a slab in our DFT code, 3 runs (80 to 119 atoms): 76 to 156 s each on 16 vCPUs (AMD EPYC, Intel Xeon).", "potentials and band edges of a bulk crystal in our DFT code, in r²SCAN+rVV10 (2 atoms): 4 s on 16 vCPUs (AMD EPYC).", "r²SCAN+rVV10 relaxation of a slab in our DFT code (80 atoms): 104 s on 16 vCPUs (AMD EPYC).", "search of a film's placings with the learned potential PET-MAD and D3 (199 atoms): 77 s on 16 vCPUs (Intel Xeon).", "r²SCAN+rVV10 relaxation of a slab in our DFT code (199 atoms): 247 s on 32 vCPUs (AMD EPYC).", "HSE06 band edges of Si, at listed points and over the zone, in our DFT code (2 atoms): 7 s on 16 vCPUs (AMD EPYC)."]}